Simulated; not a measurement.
{"material": "amorphous As₄₁Ga₁₄Te₄₅", "family": "chalcogenide glasses", "design": {"Ge": 0, "As": 41, "Sb": 0, "Si": 0, "Ga": 14, "chalcogens": {"Te": 100}}, "nominal_atomic_percent": {"As": 41, "Ga": 14, "Te": 45.0}, "method": "One small cell of this glass, which a learned potential quenched from the melt. r²SCAN-D3 in the DFT code relaxed the atoms without spin, in a cell whose volume the potential had set, and HSE06 was run on the result. A gap lies between a cell's highest filled and lowest empty levels at Γ. The gap without tail states leaves about four orbitals per hundred atoms out of each band. The formation energy is from the elements' crystals, with no correction. The quench is many orders of magnitude faster than any real melt's, and the glass has no hydrogen or pores, so a deposited film may be denser or lighter. This composition may crystallise or unmix when it is really melted. In tests r²SCAN-D3 lowered the potential's resting cells by 20 to 75 meV/atom, so the potential's structures are approximate.", "check_against_measurements": "None of these values has been checked against measurements.", "atoms_in_the_cell": {"As": 33, "Ga": 11, "Te": 36}, "shows_crystalline_order": false, "formation_energy_ev_per_atom": -0.008, "r2scan_gap_ev": 0.391, "r2scan_gap_without_tail_states_ev": 1.19, "hse06_gap_ev": 0.632, "hse06_gap_without_tail_states_ev": 1.551, "relaxation": {"converged": true, "steps": 28, "energy_change_ev": -2.056, "largest_force_left_ev_per_angstrom": 0.051}, "structure_from_the_learned_potential": {"cubic_cell_side_angstrom": 13.631, "positions_angstrom": {"As": [[6.676, 11.786, 0.27], [0.28, 12.147, 9.483], [8.191, 3.891, 12.242], [1.422, 0.664, 8.739], [3.989, 11.945, 2.909], [12.455, 9.319, 7.534], [6.791, 9.713, 1.606], [0.661, 1.962, 10.713], [0.283, 11.299, 7.12], [11.522, 12.723, 9.058], [9.747, 11.39, 11.929], [12.083, 3.378, 5.914], [12.04, 8.679, 5.155], [7.663, 12.002, 10.699], [13.268, 10.575, 4.142], [13.214, 1.169, 6.044], [2.796, 2.755, 11.704], [3.49, 5.552, 5.641], [5.509, 6.857, 2.923], [8.316, 10.562, 8.795], [5.883, 10.589, 3.715], [4.547, 8.616, 4.419], [10.616, 10.524, 9.767], [10.942, 0.229, 5.731], [4.249, 0.709, 11.575], [10.784, 13.557, 11.26], [0.774, 7.805, 7.865], [5.445, 13.504, 1.597], [9.222, 9.66, 2.266], [8.594, 0.624, 10.281], [5.61, 4.876, 4.503], [10.355, 2.234, 4.475], [12.422, 10.207, 13.229]], "Ga": [[9.237, 5.194, 8.738], [4.591, 11.028, 12.853], [2.941, 1.833, 4.637], [2.792, 8.548, 11.653], [12.192, 5.018, 11.192], [12.112, 6.817, 1.192], [8.802, 3.224, 6.112], [13.456, 3.834, 0.474], [6.446, 0.259, 5.368], [11.245, 12.048, 4.064], [5.713, 6.109, 11.458]], "Te": [[7.674, 1.348, 12.632], [3.251, 6.297, 1.73], [11.421, 3.037, 12.705], [7.56, 0.454, 3.04], [3.954, 0.067, 9.039], [0.326, 9.397, 11.12], [8.887, 5.845, 6.242], [0.607, 1.16, 3.631], [0.187, 4.158, 9.342], [8.156, 12.521, 6.96], [10.657, 12.963, 1.657], [4.718, 6.555, 7.743], [12.648, 4.809, 2.744], [6.463, 2.401, 6.808], [2.658, 3.337, 6.77], [9.088, 7.107, 2.85], [13.106, 12.629, 0.391], [2.397, 9.778, 7.246], [1.918, 2.309, 0.51], [6.275, 8.363, 6.384], [6.967, 8.394, 11.259], [10.583, 2.9, 8.176], [2.598, 12.665, 12.675], [3.409, 9.013, 0.53], [0.343, 6.885, 5.43], [6.179, 4.84, 0.047], [3.919, 13.05, 5.372], [13.365, 9.067, 1.821], [10.445, 6.767, 10.398], [6.957, 4.281, 9.881], [4.754, 9.927, 10.401], [9.757, 7.001, 0.116], [3.16, 6.099, 10.87], [0.266, 6.199, 12.883], [4.397, 3.183, 2.915], [9.206, 10.477, 4.818]]}}, "structure_relaxed_by_dft": {"cubic_cell_side_angstrom": 13.631, "positions_angstrom": {"As": [[6.954, 11.717, 0.377], [0.34, 12.198, 9.373], [8.253, 3.859, 12.162], [1.386, 0.754, 8.647], [4.199, 12.156, 3.002], [12.82, 9.083, 7.518], [6.768, 9.635, 1.712], [0.315, 1.814, 10.65], [0.167, 11.32, 7.05], [11.596, 12.833, 9.014], [9.666, 11.207, 11.528], [12.208, 3.292, 6.273], [12.37, 8.562, 5.084], [7.598, 12.094, 10.433], [13.351, 10.566, 3.894], [12.763, 0.846, 6.391], [2.257, 2.571, 12.032], [4.014, 5.285, 5.125], [5.301, 6.937, 3.343], [8.307, 11.089, 8.248], [5.994, 10.67, 3.807], [4.315, 8.953, 4.469], [10.543, 10.57, 9.254], [10.693, 0.234, 5.137], [3.949, 0.773, 11.951], [10.728, 13.489, 11.254], [1.463, 7.986, 7.578], [5.666, 13.547, 1.54], [9.159, 9.239, 2.494], [8.595, 0.728, 10.255], [5.914, 4.004, 4.206], [10.648, 2.765, 4.359], [12.368, 9.923, 13.224]], "Ga": [[9.265, 5.408, 8.855], [4.925, 10.989, 12.864], [2.743, 1.831, 4.754], [2.744, 8.608, 11.669], [12.131, 4.929, 11.481], [11.78, 6.691, 1.283], [9.038, 3.7, 6.027], [13.167, 3.758, 0.901], [6.831, 0.446, 5.31], [11.142, 11.724, 3.732], [5.767, 6.17, 11.423]], "Te": [[7.624, 1.365, 12.58], [3.754, 6.567, 1.338], [11.238, 2.984, 12.971], [7.788, 0.632, 2.935], [3.859, 0.274, 9.406], [0.198, 9.139, 11.165], [9.194, 6.289, 6.392], [0.469, 0.693, 4.112], [0.036, 4.15, 9.511], [8.813, 13.412, 7.047], [10.478, 12.615, 1.348], [4.653, 6.316, 7.454], [12.306, 4.885, 3.139], [6.541, 2.816, 6.465], [2.621, 3.496, 6.697], [8.508, 6.736, 2.929], [12.986, 12.391, 0.158], [2.602, 10.321, 6.989], [1.37, 1.895, 0.807], [5.891, 8.608, 6.513], [6.961, 8.457, 10.819], [10.403, 2.962, 8.248], [2.745, 12.426, 13.205], [3.261, 9.25, 0.622], [0.825, 6.898, 5.29], [6.269, 4.847, 13.627], [4.309, 13.273, 5.427], [13.391, 8.814, 1.864], [10.464, 6.833, 10.685], [6.975, 4.307, 9.827], [4.696, 10.043, 10.409], [9.421, 6.811, 0.188], [3.213, 6.153, 11.069], [0.179, 6.023, 13.268], [4.042, 2.832, 2.705], [9.337, 10.228, 4.921]]}}, "run_times": ["a learned potential's quench at 0.5 K/ps in LAMMPS, 4 melts to a run, 4 runs (400 atoms): 4,960 to 5,501 s each on 4 vCPUs (Intel Xeon).", "a learned potential's quench of 6 small cells in LAMMPS (80 atoms): 190 s on 4 vCPUs (Intel Xeon).", "r²SCAN-D3 relaxation, 6 runs (80 atoms): 113 to 676 s each on 16 vCPUs (AMD EPYC, Intel Xeon).", "r²SCAN-D3 single point, 6 runs (80 atoms): 9 to 34 s each on 16 vCPUs (AMD EPYC, Intel Xeon).", "HSE06 single point, 6 runs (80 atoms): 31 to 62 s each on 16 vCPUs (AMD EPYC, Intel Xeon)."]}